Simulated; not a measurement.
{"property": "binding of a point defect to a dislocation", "host": "Al", "host_structure": "fcc", "dislocation": "1/2⟨110⟩ 60° dislocation", "burgers_vector": "1/2⟨110⟩, 2.84 Å long", "line": "⟨110⟩", "glide_plane": "{111}", "defect": "Zn in place of Al", "series": ["Substitutes for Al, and its vacancy, at the 1/2⟨110⟩ 60° dislocation in Al, by defect", "Zn in place of Al at the dislocations of Al, by dislocation", "Substitutional Zn at the 1/2⟨110⟩ 60° dislocation in fcc elements, by host"], "definition": "The defect's energy in the perfect crystal less that at its best place found at the core, each over the same cell without it, so that a positive value means attraction. The defect is defined by the atoms added and removed, and may take any shape.", "cell": "A periodic cell of 630 atoms, 8.5 Å long along the line, has two straight dislocations of opposite sign. Each lies 24 Å from the nearest other, and the cell was strained to cancel its mean normal stresses across the line, which leaves shear stresses of up to 0.4 GPa. Like dislocations repeat every 43 Å on a glide plane, which makes a split or spread core narrower than a lone one. One dislocation takes the defect.", "method": "Plane-wave PAW DFT in our DFT code, at 0 K, with no vibrations or spin–orbit coupling. Every run has a cutoff of 330 eV (the middle of its fade, and below the program's default for many elements) and Gaussian smearing of 0.25 eV. PBEsol relaxed the structures, at its own lattice. The values in r²SCAN and RPBE are single points on those, scaled to each one's own volume. Each supercell's energy follows our DFT code's search for lower electronic states, magnetic ones included. The reference is a perfect supercell of 243 atoms with the same length along the line. Forces are under 0.02 eV/Å, with the atoms over 11 Å across the line from the defect held, on a 1×1×2 k-mesh that is shifted by a quarter step. Half-shifted meshes of 2×2×7 and 3×3×7 in the two cells, run from the same moments with no new search, change PBEsol's binding by +0.03 eV, which is added to each method's value. They also decide between places within 0.08 eV.", "search": "At the core the learned potential PET-MAD made 39 relaxations, from unlike sites and from random leaps. DFT relaxed 6 structures: the lowest of those and some sites picked for their strain or bonding. The perfect crystal was searched likewise, with 1 in DFT.", "known_errors": "This kind of calculation narrowly missed its check against measurements. r²SCAN gave 9 of 13 bindings within a factor of 1.5 (median error 18%), while H in Al, N in Fe, O in Ta and Ag in Al were 36 to 70% too weak. Differences between like cases had 13 of 16 signs right, but a median error of 53%, where 50% was allowed. That covers only the hosts Al, Fe, Ni, Cu, Ag, Ta and W. In a test with embedded-atom potentials, this cell bound a vacancy 15% more strongly in Al and 26% more strongly in Cu than a cell over twice as wide. In 5 DFT repeats, a line at least half as long again changed the binding by 0.015 eV (3%) on average. In 11 random cases, a search twice as wide and from another seed changed none by over 0.03 eV (3%). On nine bindings in Al, Cu, Mo and W, eight of them in smaller cells, r²SCAN in VASP differed by 0.012 eV (2%) on average, and by at most 0.035 eV (9%). On 27 in Al, Nb and Ta it differed by 0.029 eV (4%) on average, and most for Fe, whose moments differed too: by 0.12 eV (14%) in Ta, and by 0.23 eV in Nb, where our DFT code found no binding. In 58 tests of r²SCAN, PBEsol and RPBE on small cells, these settings gave forces within 0.5% of those at 600 eV with the default cores.", "binding_energy_eV": {"PBEsol": 0.08, "r²SCAN": 0.08, "RPBE": 0.06}, "agreement": "All find attraction. They span 0.02 eV, or 27% of their mean size.", "by_place": {"about": "PBEsol's binding at each unlike place that it relaxed, on the relaxations' mesh, plus the finer meshes' change of the best place's binding. So the other rows can be 0.1 eV off.", "columns": ["x from the core's middle (Å)", "y", "the clean site's volume (% over the crystal's)", "nearest atoms", "binding (eV)"], "rows": [[-2.6, -1.0, -2.3, "11 Al at 2.66–2.89 Å", 0.08], [4.4, -1.0, -0.4, "11 Al at 2.64–2.87 Å", 0.08], [-0.3, -1.1, -1.8, "11 Al at 2.66–2.91 Å", 0.06], [-1.9, -3.4, -2.6, "12 Al at 2.72–2.92 Å", 0.02], [6.2, -12.6, -0.1, "12 Al at 2.80–2.84 Å", 0.01, "between the dislocations"], [-2.6, 1.4, 8.2, "13 Al at 2.71–3.35 Å", 0.0]]}, "structures_in_PBEsol": {"about": "Of the main states. Atoms are given in Å from the guest, with z along the line, and at the core y normal to {111}. The crystal's nearest neighbours are 2.84 Å apart. A Löwdin charge depends on its basis, and suits only a comparison of the two places.", "clean_core": {"atoms_unlike_the_crystal's_by_common_neighbour_analysis_in_2.84_ang_of_line": {"hcp": 4, "other": 4}}, "at_the_core": {"ang_from_the_core's_middle": 2.8, "side": "the extra half-plane's (compressed)", "clean_site's_Voronoi_volume_percent_over_the_crystal's": -2.3, "nearest_atoms": "11 Al at 2.66–2.89 Å", "ang_off_its_site": 0.03, "host_atoms_that_moved_over_0.3_bonds": 0, "Lowdin_charge_e": 1.24, "moment_added_to_the_cell_muB": 0.0, "atoms": ["Zn 0.00 0.00 0.00", "Al 2.28 0.05 1.38", "Al -2.29 0.15 -1.37", "Al 2.29 0.04 -1.44", "Al -2.29 0.14 1.44", "Al 0.07 2.38 -1.31", "Al 0.75 -2.33 1.31", "Al -1.62 -2.26 -0.06", "Al 0.08 2.39 1.51", "Al 0.00 0.01 -2.84", "Al 0.00 0.01 2.85", "Al 0.75 -2.34 -1.52", "Al -2.62 2.53 0.11", "Al 2.82 2.42 0.12", "Al 3.12 -2.33 -0.15", "Al -1.63 -2.26 2.78", "Al -1.63 -2.26 -2.90"]}, "in_the_perfect_crystal": {"nearest_atoms": "12 Al at 2.83 Å", "ang_off_its_site": 0.0, "host_atoms_that_moved_over_0.3_bonds": 0, "Lowdin_charge_e": 1.23, "moment_added_to_the_cell_muB": 0.0, "atoms": ["Zn 0.00 0.00 0.00", "Al -1.63 -2.31 0.00", "Al 1.63 2.31 0.00", "Al -0.82 2.31 -1.41", "Al -2.45 0.00 1.41", "Al 0.82 -2.31 1.41", "Al 2.45 0.00 -1.41", "Al 0.82 -2.31 -1.42", "Al -0.82 2.31 1.42", "Al -2.45 0.00 -1.41", "Al 2.45 0.00 1.41", "Al 0.00 0.00 2.83", "Al 0.00 0.00 -2.83", "Al 1.64 2.32 -2.84", "Al -1.64 -2.32 2.84", "Al -1.64 -2.32 -2.84", "Al -3.28 2.32 0.00", "Al 3.28 -2.32 0.00", "Al 1.64 2.32 2.84"]}}, "run_times": ["PBEsol relaxation of the host alone in the dipole's cell, with a search for lower electronic states, in our DFT code (630 atoms): 513 s on 32 vCPUs (AMD EPYC).", "a search of a defect's sites and shapes, with the learned potential PET-MAD, 2 runs (243 to 630 atoms): 74 to 219 s each on 16 vCPUs (AMD EPYC).", "PBEsol relaxation of the defect in the dipole's cell, with a search for lower electronic states, in our DFT code, 6 runs (630 atoms): 33 to 34 s each on one H100.", "PBEsol single point of the host alone in the dipole's cell, on a finer mesh, in our DFT code (630 atoms): 22 s on one H100.", "PBEsol single point of the defect in the dipole's cell, on a finer mesh, in our DFT code, 3 runs (630 atoms): 25 to 26 s each on one H100.", "r²SCAN single point of the defect in the dipole's cell, with a search for lower electronic states, in our DFT code (630 atoms): 36 s on one H100.", "r²SCAN single point of the host alone in the dipole's cell, with a search for lower electronic states, in our DFT code (630 atoms): 591 s on 32 vCPUs (AMD EPYC).", "RPBE single point of the defect in the dipole's cell, with a search for lower electronic states, in our DFT code (630 atoms): 33 s on one H100.", "RPBE single point of the host alone in the dipole's cell, with a search for lower electronic states, in our DFT code (630 atoms): 409 s on 32 vCPUs (AMD EPYC).", "PBEsol relaxation of the host alone in the perfect supercell, with a search for lower electronic states, in our DFT code (243 atoms): 136 s on 8 vCPUs (AMD EPYC).", "PBEsol relaxation of the defect in the perfect supercell, with a search for lower electronic states, in our DFT code (243 atoms): 12 s on one H100.", "PBEsol single point of the host alone in the perfect supercell, on a finer mesh, in our DFT code (243 atoms): 67 s on 32 vCPUs (AMD EPYC).", "PBEsol single point of the defect in the perfect supercell, on a finer mesh, in our DFT code (243 atoms): 17 s on one H100.", "r²SCAN single point of the defect in the perfect supercell, with a search for lower electronic states, in our DFT code (243 atoms): 11 s on one H100.", "r²SCAN single point of the host alone in the perfect supercell, with a search for lower electronic states, in our DFT code (243 atoms): 176 s on 8 vCPUs (AMD EPYC).", "RPBE single point of the defect in the perfect supercell, with a search for lower electronic states, in our DFT code (243 atoms): 10 s on one H100.", "RPBE single point of the host alone in the perfect supercell, with a search for lower electronic states, in our DFT code (243 atoms): 156 s on 8 vCPUs (AMD EPYC)."]}